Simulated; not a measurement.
{"material": "P-4m2 AlInP₂(112) [zincblende (110)] on Ia-3 In₂O₃(110)", "family": "junctions of semiconductors and insulators", "design": {"substrate": "In2O3", "film": "AlInP2", "fit": 1}, "method": "One abrupt interface between two stoichiometric slabs in vacuum, at 0 K, with the film strained to the substrate. Indices are on the axes of each space group's standard setting. Each crystal was relaxed beforehand in r²SCAN+rVV10 in VASP. The learned potential PET-MAD ranked its faces and endings, and with D3 chose the arrangement, and but for magnetic metals and some other magnets set the film's thinning and inner displacements and each slab's far face, which DFT holds as they are. r²SCAN+rVV10 in our DFT code (PAW, 480 eV, dipole correction) relaxed up to 6 Å on each side of the interface, and the same atoms of each slab alone, for up to three pairs of endings. The values are those of the pair with the highest work of separation less the cost of its two cuts, which is the potential's less what the bare slabs gain in DFT. Band edges are those of the unstrained bulk crystals in HSE06, plus any spin–orbit shift from r²SCAN in VASP, lined up by the atoms' potentials in each slab's middle, and followed to the interface along any field there.", "check_against_measurements": {"summary": "The valence offsets were compared with published measurements on 103 pairs, whatever face was measured, and the conduction offsets on 40, many of them derived from measured gaps. They were 0.91 and 0.93 eV off (root mean square). Half of the valence offsets were within 0.38 eV, but 19 missed by over 1 eV, and the worst by 3.9 eV. Sorted afterwards, those with a face that is said to be made neutral by a partly filled plane, or with a warning of a field, did no better than predicting no change, and those with a gap of over 6 eV were about 1.2 eV off. The work and the dipole are unchecked. About a fifth of the library was added after this comparison: most of its magnets, ordered alloys and semimetals, every crystal of over 24 atoms, and those with Pr, Nd or a noble gas.", "properties": {"valence offset": {"bar": "missed, with a mean error in a change of 0.92 eV, against a bar of 0.35 and 1.76 for predicting no change", "least_change_taken_as_resolved": "0.95 eV"}, "conduction offset": {"bar": "missed, with a mean error in a change of 0.70 eV, against a bar of 0.35 and 1.42 for predicting no change", "least_change_taken_as_resolved": "0.95 eV"}}}, "warnings": ["Only those faces of In₂O₃ that have small cells were tried, so it may have one of lower energy.", "AlInP₂ is a small ordered cell, which stands for a crystal whose mixed atoms are usually disordered. Its gap and band edges may differ from a random one's by a few tenths of an eV.", "Nothing tests how far the two crystals would react in time, or whether this interface could be grown. Other faces, endings or oxygen contents can give very different values."], "caution": "Some of these results are doubtful; see the notes after them.", "substrate": {"formula": "In2O3", "space_group": "Ia-3", "lattice_lengths_A": [10.15, 10.15, 10.15], "face": "(110)", "cells_in_the_ending": 1, "outer_planes_before_relaxing": "InO₃, In₃O₂ at 0.4 Å, O at 0.6 Å, In₃O₃ at 2.0 Å", "on_the_relaxed_bare_face": "each element's outermost atom lies at a depth of 0.0 Å for O and 0.3 Å for In", "hse06_gap_eV": 2.6, "r2scan_rvv10_gap_without_spin_orbit_coupling_eV": 1.61, "spin_orbit_coupling_included": true, "bare_ionisation_energy_eV": 7.15, "bare_electron_affinity_eV": 4.55}, "film": {"formula": "AlInP2", "space_group": "P-4m2", "lattice_lengths_A": [4.0, 4.0, 5.688], "face": "(112)", "cells_in_the_ending": 1, "outer_planes_before_relaxing": "AlInP₂, AlInP₂ at 2.1 Å", "on_the_relaxed_bare_face": "each element's outermost atom lies at a depth of 0.0 Å for P, 0.6 Å for In and 0.7 Å for Al", "note": "The lattice lengths are the unstrained crystal's, and the bare levels the strained film's.", "hse06_gap_eV": 2.19, "r2scan_rvv10_gap_without_spin_orbit_coupling_eV": 1.84, "spin_orbit_coupling_included": true, "bare_ionisation_energy_eV": 5.98, "bare_electron_affinity_eV": 3.79}, "fit": "3 cells of AlInP₂(112) on 2 of In₂O₃(110), with [20-1] along [001], in 145.7 Å² and 348 atoms; the film is strained by +3.6% and +3.3% in the plane and −2.1% along its normal", "values": {"valence_offset_eV": 1.53, "conduction_offset_eV": 1.12, "work_of_separation_J_per_m2": 1.31, "shortest_distance_across_A": 1.62, "interface_dipole_eV": 0.36, "alignment": "staggered (type II), with the lower conduction edge in In₂O₃ and the higher valence edge in AlInP₂"}, "standard_errors": {}, "definitions": {"valence_offset_eV": "The film's valence edge less the substrate's.", "conduction_offset_eV": "The film's conduction edge less the substrate's.", "work_of_separation_J_per_m2": "The energy to part the interface into two relaxed slabs, with the film still strained.", "shortest_distance_across_A": "The shortest distance between an atom of the substrate and one of the film.", "interface_dipole_eV": "How far joining raises the film's levels against the substrate's, from where a common vacuum level puts them."}, "search": ["the learned potential PET-MAD, with D3's dispersion, relaxed 64 placings of 2 pairs of endings, and has a work of separation of 1.42 J/m² for this one", "In₂O₃ ends, before relaxing and in one cell of its face, in InO₃, In₃O₂ at 0.4 Å, O at 0.6 Å, In₃O₃ at 2.0 Å", "AlInP₂ ends, before relaxing and in one cell of its face, in AlInP₂, AlInP₂ at 2.1 Å", "AlInP₂'s indices are on its ordered cell's axes, and its (112) is the (110) face of its parent zincblende"], "other_endings": ["in the same DFT with In₂O₃ ending in In₃O₃, InO₃ at 0.4 Å, InO₃ at 1.8 Å, In₃O₂ at 2.1 Å, which ranks 0.10 J/m² behind: valence offset +1.49 eV, conduction offset +1.07 eV, dipole +0.35 eV and work of separation 1.21 J/m², with a bare ionisation energy of 7.12 eV for In₂O₃ and P–O nearest across (its joined cell's furthest atom, of O, moved 0.74 Å; less sure, for a field in a slab)"], "bonding": "shortest distance across 1.62 Å (P–O, the film's atom first); contacts within 1.17 times their covalent radii and 0.7 Å of both atoms' shortest: P–O 1.4 per nm² at 1.62–1.63 Å, Al–O 2.1 per nm² at 1.77–1.82 Å, In–O 2.1 per nm² at 2.22–2.30 Å, P–In 3.4 per nm² at 2.48–2.80 Å, Al–In 0.7 per nm² at 2.54 Å", "structure": {"cell_A": [[5.86, 8.288, 0.0], [-11.721, 8.288, 0.0], [0.0, 0.0, 51.2]], "symbols": "In O O O In In O O O In O O In O In In O In O O In O O O In In O O O In O O In O In In O In O O In O O O In In O O O In O O In O In In O In O O In O O O In In O O O In O O In O In In O In O O In O O O In In O O O In O O In O In In O In O O In O O O In In O O O In O O In O In In O In O O In O O O In In O O O In O O In O In In O In O O In O O O In In O O O In O O In O In In O In O O In O O O In In O O O In O O In O In In O In O O In O O O In In O O O In O O In O In In O In O O In O O O In In O O O In O O In O In In O In O O In O O O In In O O O In O O In O In In O In O O P In Al P P In Al P P In Al P P In Al P P In Al P P In Al P P In Al P P In Al P P In Al P P In Al P P In Al P P In Al P P In Al P P In Al P P In Al P P In Al P P In Al P P In Al P P In Al P P In Al P P In Al P P In Al P P In Al P P In Al P P In Al P P In Al P P In Al P", "substrate_atoms": 240, "positions_from_the_learned_potential_A": [[-6.92, 11.37, 6.92], [0.32, 7.02, 6.69], [0.9, 1.31, 6.7], [-6.3, 9.34, 6.8], [-4.18, 9.59, 7.0], [1.69, 5.52, 6.96], [5.0, 7.52, 6.99], [-4.88, 11.67, 6.95], [-8.06, 13.13, 6.87], [-1.68, 7.5, 7.14], [0.86, 4.15, 8.28], [-8.12, 10.61, 8.44], [-7.51, 8.44, 8.32], [-5.17, 14.15, 8.57], [1.47, 2.08, 8.61], [-7.3, 14.52, 8.56], [2.29, 6.6, 8.71], [-1.25, 4.02, 8.86], [-3.59, 10.19, 9.0], [-9.59, 8.3, 8.97], [1.68, 5.04, 10.2], [5.02, 7.53, 10.26], [-6.72, 9.05, 10.26], [-7.83, 13.24, 10.28], [-7.52, 11.12, 10.46], [-1.66, 6.98, 10.43], [-5.44, 11.55, 10.53], [1.97, 2.92, 10.59], [-0.42, 5.16, 10.58], [-4.61, 9.46, 10.69], [-0.69, 8.17, 11.89], [1.97, 6.18, 11.95], [4.2, 6.35, 11.97], [-0.43, 2.22, 12.15], [-1.47, 4.14, 12.21], [-7.33, 8.29, 12.21], [-5.43, 14.35, 12.28], [-10.06, 10.22, 12.45], [-7.83, 10.39, 12.47], [-5.17, 8.4, 12.54], [-1.27, 7.11, 13.77], [-5.43, 11.42, 13.84], [-7.83, 13.67, 13.85], [-0.43, 5.05, 13.91], [1.66, 5.46, 14.01], [-4.2, 9.6, 14.01], [1.97, 3.35, 14.11], [0.85, 7.53, 14.17], [-10.87, 9.04, 14.17], [-7.52, 11.53, 14.25], [3.78, 8.29, 15.48], [-2.24, 6.44, 15.54], [-4.59, 12.57, 15.56], [-8.1, 10.02, 15.74], [4.4, 6.22, 15.8], [1.47, 2.07, 15.8], [-0.69, 2.41, 15.87], [1.66, 8.15, 16.04], [2.24, 5.99, 16.06], [-6.71, 12.43, 16.12], [-4.2, 9.18, 17.36], [2.08, 3.39, 17.43], [-0.85, 4.9, 17.44], [-10.76, 9.08, 17.5], [-1.66, 6.97, 17.6], [-7.52, 11.12, 17.6], [0.43, 7.38, 17.7], [4.9, 7.04, 17.76], [-6.29, 9.3, 17.76], [1.27, 5.32, 17.84], [-6.55, 12.32, 19.07], [-3.89, 10.32, 19.13], [1.27, 2.21, 19.15], [2.5, 6.37, 19.33], [-7.33, 8.29, 19.39], [-1.47, 4.14, 19.39], [-8.36, 10.21, 19.45], [-7.13, 14.36, 19.63], [-1.97, 6.25, 19.65], [0.69, 4.26, 19.71], [-7.13, 11.26, 20.94], [0.43, 7.27, 21.02], [-10.76, 9.53, 21.02], [-6.29, 9.19, 21.08], [-4.2, 9.6, 21.18], [1.66, 5.46, 21.18], [4.9, 7.49, 21.28], [-5.01, 11.68, 21.34], [-7.94, 13.19, 21.35], [-1.66, 7.39, 21.43], [0.86, 4.16, 22.73], [-8.06, 10.57, 22.75], [-7.53, 8.43, 22.73], [-5.17, 14.18, 22.95], [-10.24, 10.36, 22.95], [4.39, 6.25, 22.94], [2.21, 6.57, 23.11], [-1.27, 4.01, 23.19], [-3.62, 10.17, 23.27], [-9.64, 8.3, 23.28], [1.65, 5.04, 24.6], [5.05, 7.44, 24.72], [-6.79, 9.15, 24.85], [-7.87, 13.27, 24.59], [-7.51, 11.21, 24.74], [-1.71, 7.0, 24.83], [-5.42, 11.57, 24.88], [-9.65, 11.18, 24.95], [-0.43, 5.19, 25.05], [-4.67, 9.48, 24.95], [-0.65, 8.26, 26.09], [2.09, 6.17, 26.55], [-7.32, 14.38, 26.34], [-0.53, 2.21, 26.25], [-1.53, 4.05, 26.46], [1.36, 8.11, 26.33], [-5.25, 14.19, 26.89], [-10.29, 10.12, 26.68], [-7.54, 12.3, 27.16], [-5.13, 8.21, 27.25], [-3.99, 3.09, 6.92], [-8.47, 7.02, 6.69], [-2.03, 9.59, 6.7], [2.49, 9.34, 6.8], [-1.24, 1.3, 7.0], [-7.1, 5.52, 6.96], [-3.79, 7.52, 6.99], [-1.95, 3.38, 6.95], [-5.13, 4.84, 6.87], [-10.47, 7.5, 7.14], [-2.07, 12.43, 8.28], [0.67, 10.61, 8.44], [1.28, 8.44, 8.32], [-2.24, 5.87, 8.57], [-1.46, 10.37, 8.61], [-4.37, 6.23, 8.56], [-6.5, 6.6, 8.71], [-4.18, 12.31, 8.86], [-0.66, 1.9, 9.0], [-0.8, 8.3, 8.97], [-7.11, 5.04, 10.2], [-3.77, 7.53, 10.26], [2.07, 9.05, 10.26], [-4.9, 4.95, 10.28], [1.27, 11.12, 10.46], [-4.59, 15.26, 10.43], [-2.51, 3.26, 10.53], [-0.96, 11.21, 10.59], [-3.35, 13.45, 10.58], [4.18, 9.46, 10.69], [-9.48, 8.17, 11.89], [-6.82, 6.18, 11.95], [-4.59, 6.35, 11.97], [-3.36, 10.51, 12.15], [-4.4, 12.43, 12.21], [1.47, 8.29, 12.21], [-2.5, 6.06, 12.28], [-1.27, 10.22, 12.45], [0.96, 10.39, 12.47], [3.62, 8.4, 12.54], [-10.06, 7.11, 13.77], [-2.5, 3.13, 13.84], [-4.9, 5.39, 13.85], [-3.36, 13.34, 13.91], [-7.13, 5.46, 14.01], [-1.27, 1.31, 14.01], [-0.96, 11.64, 14.11], [-7.94, 7.53, 14.17], [-2.08, 9.04, 14.17], [1.27, 11.53, 14.25], [-5.01, 8.29, 15.48], [-5.17, 14.73, 15.54], [-1.66, 4.28, 15.56], [0.69, 10.02, 15.74], [-4.4, 6.22, 15.8], [-1.47, 10.36, 15.8], [-3.62, 10.7, 15.87], [-7.13, 8.15, 16.04], [-6.55, 5.99, 16.06], [-3.78, 4.15, 16.12], [-1.27, 0.9, 17.36], [-0.85, 11.67, 17.43], [-3.78, 13.19, 17.44], [-1.97, 9.08, 17.5], [-4.59, 15.26, 17.6], [1.27, 11.12, 17.6], [-8.36, 7.38, 17.7], [-3.89, 7.04, 17.76], [2.5, 9.3, 17.76], [-1.66, 13.61, 17.84], [-3.62, 4.03, 19.07], [-0.96, 2.04, 19.13], [-1.66, 10.5, 19.15], [-6.29, 6.37, 19.33], [1.47, 8.29, 19.39], [-4.4, 12.43, 19.39], [0.43, 10.21, 19.45], [-4.2, 6.08, 19.63], [-4.9, 14.54, 19.65], [-2.24, 12.54, 19.71], [1.66, 11.26, 20.94], [-8.36, 7.27, 21.02], [-1.97, 9.53, 21.02], [2.5, 9.19, 21.08], [-1.27, 1.31, 21.18], [-7.13, 5.46, 21.18], [-3.89, 7.49, 21.28], [-2.08, 3.39, 21.34], [-5.01, 4.9, 21.35], [-10.45, 7.39, 21.43], [-2.02, 12.39, 22.69], [0.69, 10.55, 22.75], [1.25, 8.41, 22.69], [-2.24, 5.89, 22.99], [-1.46, 10.32, 22.99], [-4.4, 6.21, 22.91], [-6.55, 6.6, 23.07], [-4.18, 12.32, 23.16], [-0.67, 1.83, 23.22], [-0.87, 8.27, 23.29], [-1.25, 13.28, 24.52], [-3.86, 7.59, 24.57], [2.15, 9.03, 24.63], [-4.92, 4.88, 24.56], [1.26, 11.09, 24.75], [-4.53, 15.26, 24.78], [-2.55, 3.23, 24.79], [-0.91, 11.11, 25.06], [-3.34, 13.43, 24.89], [4.24, 9.39, 24.95], [-9.47, 8.21, 26.13], [-6.76, 6.2, 26.2], [-4.73, 6.39, 26.12], [-3.68, 10.29, 26.66], [-4.22, 12.37, 26.5], [-7.39, 8.12, 26.63], [-2.77, 5.94, 26.57], [-1.24, 10.18, 26.96], [1.16, 10.14, 27.12], [3.94, 8.12, 27.12], [-2.24, 8.4, 44.51], [2.58, 6.18, 43.88], [-3.3, 10.39, 43.82], [-2.06, 12.31, 44.38], [0.67, 10.45, 42.43], [-0.74, 8.28, 42.43], [-0.77, 12.41, 42.39], [-5.21, 6.1, 42.26], [-2.25, 12.51, 40.47], [2.21, 10.33, 40.35], [2.16, 6.2, 40.35], [-2.23, 8.16, 40.32], [0.66, 6.29, 38.49], [-0.75, 12.4, 38.42], [-0.78, 8.26, 38.41], [0.66, 10.23, 38.33], [-2.27, 8.35, 36.53], [2.18, 6.17, 36.45], [2.15, 10.32, 36.45], [-2.27, 12.29, 36.37], [0.66, 10.41, 34.57], [-0.75, 8.23, 34.49], [-0.78, 12.38, 34.48], [-5.2, 6.07, 34.41], [-2.26, 12.49, 32.57], [2.16, 10.34, 32.53], [2.14, 6.16, 32.53], [-2.33, 8.14, 32.51], [0.53, 6.26, 30.71], [-0.84, 12.51, 30.43], [-0.8, 8.35, 30.73], [0.57, 10.31, 30.54], [-2.11, 8.55, 28.85], [-3.03, 6.23, 28.79], [2.02, 10.26, 28.68], [-2.48, 12.3, 28.47], [-8.1, 8.4, 44.51], [-3.28, 6.18, 43.88], [-9.16, 10.39, 43.82], [-7.92, 12.31, 44.38], [-5.19, 10.45, 42.43], [-6.6, 8.28, 42.43], [-6.63, 12.41, 42.39], [-5.21, 14.39, 42.26], [-8.11, 12.51, 40.47], [-3.65, 10.33, 40.35], [-3.7, 6.2, 40.35], [-8.09, 8.16, 40.32], [-5.2, 6.29, 38.49], [-6.61, 12.4, 38.42], [-6.64, 8.26, 38.41], [-5.2, 10.23, 38.33], [-8.13, 8.35, 36.53], [-3.68, 6.17, 36.45], [-3.71, 10.32, 36.45], [-8.13, 12.29, 36.37], [-5.2, 10.41, 34.57], [-6.61, 8.23, 34.49], [-6.64, 12.38, 34.48], [-5.2, 14.35, 34.41], [-8.11, 12.48, 32.57], [-3.71, 10.33, 32.42], [-3.74, 6.16, 32.51], [-8.1, 8.1, 32.47], [-5.07, 6.26, 30.5], [-6.48, 12.37, 30.56], [-6.52, 8.18, 30.66], [-5.21, 10.14, 30.3], [-8.11, 8.37, 28.97], [-3.74, 14.62, 28.57], [-4.19, 9.4, 28.17], [-8.15, 12.27, 28.66], [3.62, 8.4, 44.51], [-3.28, 14.46, 43.88], [2.56, 10.39, 43.82], [-2.06, 4.02, 44.38], [0.67, 2.16, 42.43], [5.12, 8.28, 42.43], [-0.77, 4.12, 42.39], [0.65, 6.1, 42.26], [-2.25, 4.22, 40.47], [-9.51, 10.33, 40.35], [-3.7, 14.49, 40.35], [3.63, 8.16, 40.32], [-5.2, 14.58, 38.49], [-0.75, 4.11, 38.42], [5.08, 8.26, 38.41], [0.66, 1.95, 38.33], [3.59, 8.35, 36.53], [-3.68, 14.46, 36.45], [-9.57, 10.32, 36.45], [-2.27, 4.01, 36.37], [0.66, 2.12, 34.57], [5.11, 8.23, 34.49], [-0.78, 4.1, 34.48], [0.66, 6.07, 34.41], [-2.3, 4.2, 32.67], [-9.45, 10.28, 32.62], [-3.69, 14.45, 32.54], [3.54, 8.15, 32.4], [-5.2, 14.57, 30.66], [-0.71, 4.01, 30.73], [5.08, 8.21, 30.56], [0.63, 1.88, 30.67], [3.5, 8.32, 28.7], [2.19, 6.08, 28.86], [-9.42, 10.3, 29.04], [-2.33, 3.81, 28.81]], "relaxed_positions_A": [[-6.92, 11.37, 6.92], [0.32, 7.02, 6.69], [0.9, 1.31, 6.7], [-6.3, 9.34, 6.8], [-4.18, 9.59, 7.0], [1.69, 5.52, 6.96], [5.0, 7.52, 6.99], [-4.88, 11.67, 6.95], [-8.06, 13.13, 6.87], [-1.68, 7.5, 7.14], [0.86, 4.15, 8.28], [-8.12, 10.61, 8.44], [-7.51, 8.44, 8.32], [-5.17, 14.15, 8.57], [1.47, 2.08, 8.61], [-7.3, 14.52, 8.56], [2.29, 6.6, 8.71], [-1.25, 4.02, 8.86], [-3.59, 10.19, 9.0], [-9.59, 8.3, 8.97], [1.68, 5.04, 10.2], [5.02, 7.53, 10.26], [-6.72, 9.05, 10.26], [-7.83, 13.24, 10.28], [-7.52, 11.12, 10.46], [-1.66, 6.98, 10.43], [-5.44, 11.55, 10.53], [1.97, 2.92, 10.59], [-0.42, 5.16, 10.58], [-4.61, 9.46, 10.69], [-0.69, 8.17, 11.89], [1.97, 6.18, 11.95], [4.2, 6.35, 11.97], [-0.43, 2.22, 12.15], [-1.47, 4.14, 12.21], [-7.33, 8.29, 12.21], [-5.43, 14.35, 12.28], [-10.06, 10.22, 12.45], [-7.83, 10.39, 12.47], [-5.17, 8.4, 12.54], [-1.27, 7.11, 13.77], [-5.43, 11.42, 13.84], [-7.83, 13.67, 13.85], [-0.43, 5.05, 13.91], [1.66, 5.46, 14.01], [-4.2, 9.6, 14.01], [1.97, 3.35, 14.11], [0.85, 7.53, 14.17], [-10.87, 9.04, 14.17], [-7.52, 11.53, 14.25], [3.78, 8.29, 15.48], [-2.24, 6.44, 15.54], [-4.59, 12.57, 15.56], [-8.1, 10.02, 15.74], [4.4, 6.22, 15.8], [1.47, 2.07, 15.8], [-0.69, 2.41, 15.87], [1.66, 8.15, 16.04], [2.24, 5.99, 16.06], [-6.71, 12.43, 16.12], [-4.2, 9.18, 17.36], [2.08, 3.39, 17.43], [-0.85, 4.9, 17.44], [-10.76, 9.08, 17.5], [-1.66, 6.97, 17.6], [-7.52, 11.12, 17.6], [0.43, 7.38, 17.7], [4.9, 7.04, 17.76], [-6.29, 9.3, 17.76], [1.27, 5.32, 17.84], [-6.55, 12.32, 19.07], [-3.89, 10.32, 19.13], [1.27, 2.21, 19.15], [2.5, 6.37, 19.33], [-7.33, 8.29, 19.39], [-1.47, 4.14, 19.39], [-8.36, 10.21, 19.45], [-7.13, 14.36, 19.63], [-1.97, 6.25, 19.65], [0.69, 4.26, 19.71], [-7.13, 11.26, 20.94], [0.43, 7.27, 21.02], [-10.76, 9.53, 21.02], [-6.29, 9.19, 21.08], [-4.2, 9.6, 21.18], [1.66, 5.46, 21.18], [4.9, 7.49, 21.28], [-5.01, 11.68, 21.34], [-7.94, 13.19, 21.35], [-1.66, 7.39, 21.43], [0.85, 4.16, 22.73], [-8.06, 10.57, 22.74], [-7.53, 8.43, 22.74], [-5.16, 14.18, 22.94], [-10.25, 10.36, 22.96], [4.39, 6.24, 22.95], [2.22, 6.57, 23.09], [-1.27, 4.01, 23.2], [-3.62, 10.16, 23.26], [-9.64, 8.3, 23.29], [1.66, 5.05, 24.6], [5.05, 7.44, 24.72], [-6.8, 9.14, 24.85], [-7.86, 13.26, 24.59], [-7.53, 11.2, 24.75], [-1.73, 7.0, 24.83], [-5.43, 11.56, 24.88], [-9.66, 11.16, 24.95], [-0.44, 5.21, 25.06], [-4.67, 9.48, 24.95], [-0.76, 8.32, 26.1], [2.11, 6.19, 26.54], [-7.32, 14.38, 26.35], [-0.53, 2.21, 26.26], [-1.54, 4.06, 26.47], [1.25, 8.12, 26.35], [-5.24, 14.17, 26.92], [-10.3, 10.1, 26.68], [-7.52, 12.27, 27.19], [-5.14, 8.2, 27.27], [-3.99, 3.09, 6.92], [-8.47, 7.02, 6.69], [-2.03, 9.59, 6.7], [2.49, 9.34, 6.8], [-1.24, 1.3, 7.0], [-7.1, 5.52, 6.96], [-3.79, 7.52, 6.99], [-1.95, 3.38, 6.95], [-5.13, 4.84, 6.87], [-10.47, 7.5, 7.14], [-2.07, 12.43, 8.28], [0.67, 10.61, 8.44], [1.28, 8.44, 8.32], [-2.24, 5.87, 8.57], [-1.46, 10.37, 8.61], [-4.37, 6.23, 8.56], [-6.5, 6.6, 8.71], [-4.18, 12.31, 8.86], [-0.66, 1.9, 9.0], [-0.8, 8.3, 8.97], [-7.11, 5.04, 10.2], [-3.77, 7.53, 10.26], [2.07, 9.05, 10.26], [-4.9, 4.95, 10.28], [1.27, 11.12, 10.46], [-4.59, 15.26, 10.43], [-2.51, 3.26, 10.53], [-0.96, 11.21, 10.59], [-3.35, 13.45, 10.58], [4.18, 9.46, 10.69], [-9.48, 8.17, 11.89], [-6.82, 6.18, 11.95], [-4.59, 6.35, 11.97], [-3.36, 10.51, 12.15], [-4.4, 12.43, 12.21], [1.47, 8.29, 12.21], [-2.5, 6.06, 12.28], [-1.27, 10.22, 12.45], [0.96, 10.39, 12.47], [3.62, 8.4, 12.54], [-10.06, 7.11, 13.77], [-2.5, 3.13, 13.84], [-4.9, 5.39, 13.85], [-3.36, 13.34, 13.91], [-7.13, 5.46, 14.01], [-1.27, 1.31, 14.01], [-0.96, 11.64, 14.11], [-7.94, 7.53, 14.17], [-2.08, 9.04, 14.17], [1.27, 11.53, 14.25], [-5.01, 8.29, 15.48], [-5.17, 14.73, 15.54], [-1.66, 4.28, 15.56], [0.69, 10.02, 15.74], [-4.4, 6.22, 15.8], [-1.47, 10.36, 15.8], [-3.62, 10.7, 15.87], [-7.13, 8.15, 16.04], [-6.55, 5.99, 16.06], [-3.78, 4.15, 16.12], [-1.27, 0.9, 17.36], [-0.85, 11.67, 17.43], [-3.78, 13.19, 17.44], [-1.97, 9.08, 17.5], [-4.59, 15.26, 17.6], [1.27, 11.12, 17.6], [-8.36, 7.38, 17.7], [-3.89, 7.04, 17.76], [2.5, 9.3, 17.76], [-1.66, 13.61, 17.84], [-3.62, 4.03, 19.07], [-0.96, 2.04, 19.13], [-1.66, 10.5, 19.15], [-6.29, 6.37, 19.33], [1.47, 8.29, 19.39], [-4.4, 12.43, 19.39], [0.43, 10.21, 19.45], [-4.2, 6.08, 19.63], [-4.9, 14.54, 19.65], [-2.24, 12.54, 19.71], [1.66, 11.26, 20.94], [-8.36, 7.27, 21.02], [-1.97, 9.53, 21.02], [2.5, 9.19, 21.08], [-1.27, 1.31, 21.18], [-7.13, 5.46, 21.18], [-3.89, 7.49, 21.28], [-2.08, 3.39, 21.34], [-5.01, 4.9, 21.35], [-10.45, 7.39, 21.43], [-2.03, 12.4, 22.68], [0.69, 10.55, 22.74], [1.26, 8.41, 22.71], [-2.25, 5.89, 22.98], [-1.46, 10.32, 23.0], [-4.4, 6.21, 22.92], [-6.55, 6.59, 23.06], [-4.18, 12.31, 23.17], [-0.68, 1.83, 23.22], [-0.87, 8.27, 23.29], [-1.26, 13.29, 24.52], [-3.88, 7.58, 24.58], [2.12, 9.02, 24.66], [-4.94, 4.88, 24.56], [1.25, 11.09, 24.76], [-4.53, 15.25, 24.78], [-2.56, 3.23, 24.79], [-0.93, 11.12, 25.05], [-3.35, 13.4, 24.92], [4.22, 9.38, 24.96], [-9.49, 8.16, 26.19], [-6.78, 6.21, 26.19], [-4.74, 6.37, 26.13], [-3.71, 10.29, 26.69], [-4.26, 12.35, 26.51], [-7.37, 8.13, 26.65], [-2.79, 5.94, 26.6], [-1.27, 10.25, 26.97], [1.13, 10.18, 27.14], [4.12, 8.09, 27.21], [-2.23, 8.41, 44.55], [2.59, 6.19, 43.92], [-3.28, 10.4, 43.86], [-2.04, 12.32, 44.42], [0.68, 10.46, 42.47], [-0.72, 8.3, 42.47], [-0.75, 12.42, 42.43], [-5.19, 6.12, 42.3], [-2.24, 12.52, 40.51], [2.22, 10.34, 40.39], [2.17, 6.21, 40.39], [-2.22, 8.18, 40.36], [0.67, 6.3, 38.54], [-0.73, 12.41, 38.46], [-0.77, 8.28, 38.45], [0.68, 10.25, 38.37], [-2.26, 8.36, 36.57], [2.2, 6.19, 36.49], [2.16, 10.34, 36.49], [-2.25, 12.31, 36.41], [0.67, 10.42, 34.61], [-0.73, 8.25, 34.53], [-0.77, 12.4, 34.53], [-5.18, 6.08, 34.45], [-2.24, 12.5, 32.6], [2.18, 10.34, 32.56], [2.16, 6.16, 32.56], [-2.32, 8.15, 32.56], [0.55, 6.28, 30.74], [-0.82, 12.5, 30.46], [-0.8, 8.34, 30.77], [0.59, 10.28, 30.57], [-2.11, 8.58, 28.89], [-3.01, 6.24, 28.79], [2.02, 10.26, 28.67], [-2.41, 12.34, 28.45], [-8.09, 8.41, 44.55], [-3.27, 6.19, 43.92], [-9.14, 10.4, 43.86], [-7.9, 12.32, 44.42], [-5.18, 10.46, 42.47], [-6.58, 8.3, 42.47], [-6.61, 12.42, 42.43], [-5.19, 14.4, 42.3], [-8.1, 12.52, 40.51], [-3.64, 10.34, 40.39], [-3.69, 6.21, 40.39], [-8.08, 8.18, 40.36], [-5.19, 6.3, 38.54], [-6.59, 12.41, 38.46], [-6.63, 8.28, 38.45], [-5.18, 10.25, 38.37], [-8.12, 8.36, 36.57], [-3.66, 6.19, 36.49], [-3.7, 10.34, 36.49], [-8.11, 12.31, 36.41], [-5.19, 10.42, 34.61], [-6.59, 8.25, 34.53], [-6.63, 12.4, 34.53], [-5.18, 14.37, 34.45], [-8.08, 12.49, 32.59], [-3.69, 10.34, 32.45], [-3.72, 6.16, 32.54], [-8.09, 8.11, 32.52], [-5.05, 6.25, 30.53], [-6.47, 12.38, 30.57], [-6.5, 8.18, 30.7], [-5.19, 10.15, 30.34], [-8.08, 8.39, 29.01], [-3.75, 14.69, 28.51], [-4.21, 9.39, 28.19], [-8.15, 12.29, 28.68], [3.63, 8.41, 44.55], [-3.27, 14.48, 43.92], [2.58, 10.4, 43.86], [-2.04, 4.03, 44.42], [0.68, 2.17, 42.47], [5.14, 8.3, 42.47], [-0.75, 4.14, 42.43], [0.67, 6.12, 42.3], [-2.24, 4.24, 40.51], [-9.5, 10.34, 40.39], [-3.69, 14.5, 40.39], [3.64, 8.18, 40.36], [-5.19, 14.59, 38.54], [-0.73, 4.13, 38.46], [5.09, 8.28, 38.45], [0.68, 1.96, 38.37], [3.6, 8.36, 36.57], [-3.66, 14.47, 36.49], [-9.56, 10.34, 36.49], [-2.25, 4.02, 36.41], [0.67, 2.13, 34.61], [5.13, 8.25, 34.53], [-0.77, 4.11, 34.53], [0.68, 6.08, 34.45], [-2.28, 4.2, 32.7], [-9.44, 10.29, 32.65], [-3.68, 14.45, 32.56], [3.57, 8.15, 32.45], [-5.15, 14.57, 30.65], [-0.69, 4.02, 30.75], [5.09, 8.2, 30.6], [0.65, 1.88, 30.71], [3.53, 8.31, 28.72], [2.17, 6.11, 28.83], [-9.43, 10.32, 29.05], [-2.32, 3.82, 28.84]], "largest_force_eV_per_A": 0.053}, "notes_on_the_results": {"warnings": ["The slab of In₂O₃ carries a field, by which its levels are put 0.23 eV lower at the interface than in its middle. The values are less sure for that.", "The joined cell has rearranged, moving an atom of O in In₂O₃ by 1.9 Å, and another search could end elsewhere."]}, "run_times": ["structure search with the learned potential PET-MAD and D3 (348 atoms): 1,644 s on 16 vCPUs (AMD EPYC).", "r²SCAN+rVV10 potentials and edges of a bulk crystal in our DFT code, 2 runs (4 to 40 atoms): 5 to 42 s each on 16 vCPUs (AMD EPYC, Intel Xeon).", "HSE06 band edges of a bulk crystal in our DFT code (40 atoms): 15 s on 60 vCPUs (AMD EPYC).", "HSE06 band edges of a bulk crystal in our DFT code (4 atoms): 7 s on 16 vCPUs (AMD EPYC).", "r²SCAN+rVV10 relaxation of a slab in our DFT code, 5 runs (108 to 348 atoms): 70 to 1,429 s each on 16 vCPUs (AMD EPYC, Intel Xeon).", "r²SCAN+rVV10 single point of a slab in our DFT code, 5 runs (108 to 348 atoms): 115 to 499 s each on 16 vCPUs (AMD EPYC, Intel Xeon)."]}